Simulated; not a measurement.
{"series": "The midpoint of the slip by 1/6[1 1 -2] on (1 1 1) in fcc Ag with a guest on a twelfth of the sites of Ag", "what_changes": "the guest", "about": "These values are gathered from the members' own records, and the series may have further members that aren't given here. A pair of members is compared in the methods that have both. The methods disagree on it if two put it in opposite orders, each by more than any stated margin, and it's otherwise too close to tell if one is within that margin. Signs are counted likewise. A percentage is null where the mean size is within the margin. Agreement between methods doesn't show that they're right.", "quantities": [{"quantity": "the fault's energy, in mJ/m²", "methods_and_checks": ["r²SCAN relaxed a member in the DFT code, with plane waves and PAW, and any other functional is a single point on that structure, scaled to its own volume but for HSE06 and TASK. The energy of slip hasn't been checked against measurements."], "members": [{"member": "none", "r2SCAN": 101.0, "PBEsol": 118.0, "RPBE": 82.6}, {"member": "Mg", "note": "Its 3 quasirandom cells span 0.2 mJ/m².", "r2SCAN": 98.2, "PBEsol": 113.0, "RPBE": 80.5}, {"member": "Al", "note": "Its 3 quasirandom cells span 0.4 mJ/m².", "r2SCAN": 95.3, "PBEsol": 105.0, "RPBE": 77.2}, {"member": "Cu", "note": "Its 3 quasirandom cells span 0.4 mJ/m².", "r2SCAN": 97.2, "PBEsol": 113.0, "RPBE": 79.7}, {"member": "Zn", "note": "Its 3 quasirandom cells span 0.3 mJ/m².", "r2SCAN": 94.3, "PBEsol": 110.0, "RPBE": 77.0}, {"member": "In", "note": "Its 3 quasirandom cells span 0.7 mJ/m².", "r2SCAN": 90.2, "PBEsol": 102.0, "RPBE": 73.0}, {"member": "Sn", "note": "Its 3 quasirandom cells span 1.9 mJ/m².", "r2SCAN": 83.8, "PBEsol": 94.4, "RPBE": 68.8}], "agreement": {"margin": 3.0, "all methods": {"on_each_member's_sign": {"agree": 7, "disagree": 0}, "on_each_pair's_order": {"agree": 12, "disagree": 0, "too_close_to_tell": 9}}, "PBEsol against r2SCAN": {"on_each_member's_sign": {"agree": 7, "disagree": 0}, "on_each_pair's_order": {"agree": 13, "disagree": 0, "too_close_to_tell": 8}, "mean_difference": 13.6, "mean_absolute_difference_as_percent_of_the_mean_size": 14.5, "mean_absolute_difference_in_changes_between_members_as_percent_of_their_mean_size": 51.3}, "RPBE against r2SCAN": {"on_each_member's_sign": {"agree": 7, "disagree": 0}, "on_each_pair's_order": {"agree": 14, "disagree": 0, "too_close_to_tell": 7}, "mean_difference": -17.3, "mean_absolute_difference_as_percent_of_the_mean_size": 18.4, "mean_absolute_difference_in_changes_between_members_as_percent_of_their_mean_size": 17.6}}}]}